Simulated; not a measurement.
{"formula": "FrSc5Se8", "space_group": "C2/m", "property": "Bader charges", "method": {"name": "r²SCAN+rVV10, with Bader's analysis of the density", "program": "our DFT code", "known_error": "In our tests on over 100 crystals, our DFT code's and VASP's mean charges of an element differed by 0.01 e in the median, and by about 0.3 e at most, in perchlorates, where our DFT code's match a calculation with all the electrons."}, "notes": ["Sites are numbered by element in the order of the structure's list, and are given only where an element's atoms differ by 0.05 e or more.", "A Bader charge is not an oxidation state: in a salt it's usually smaller, and in an alloy it also counts how the atoms share the space.", "Our own script averages the atoms' charges, and gives any maximum of the density on a bond between two like atoms of a non-metal or metalloid to those atoms.", "The values leave out spin–orbit coupling.", "The remaining notes are on the crystal's structure and ground state.", "Nearly all the compounds of Fr from which the hull is built are copies of like elements' compounds, so a missing competing phase is likelier than usual.", "The gap in r²SCAN+rVV10 is typically 20 to 30% too narrow, by our tests.", "With spin–orbit coupling a gap in r²SCAN+rVV10 is usually too narrow, so it needn't be nearer the real one than the gap without."], "values": {"mean_charges_e": {"Fr": 0.83, "Sc": 1.8, "Se": -1.23}, "charges_of_unlike_sites_e": {"Se1": -1.24, "Se2": -1.29, "Se3": -1.18, "Se4": -1.2}, "mean_basin_volumes_Å3": {"Fr": 39.5, "Sc": 10.7, "Se": 33.6}}, "structure": {"cell": {"a": 19.896, "b": 3.882, "c": 9.654, "beta": 103.9}, "sites": [["Fr", "2a", 0, 0, 0], ["Sc", "2d", 0, 0.5, 0.5], ["Sc", "4i", 0.1574, 0, 0.4723], ["Sc", "4i", 0.2045, 0, 0.8439], ["Se", "4i", 0.0761, 0, 0.6583], ["Se", "4i", 0.2641, 0, 0.3429], ["Se", "4i", 0.3323, 0, 0.005], ["Se", "4i", 0.4133, 0, 0.6766]], "relaxed_in": "r²SCAN+rVV10", "starting_structure": "a guess, made by putting other elements into another crystal's structure, with its cell estimated from like compounds, by learned potentials and a fit to DFT's volumes"}, "ground_state": {"method": "r²SCAN+rVV10", "program": "our DFT code", "energy_above_hull_meV_per_atom": 0, "magnetic_order": "none"}, "run_times": {"this_property": ["Our DFT code, r²SCAN+rVV10 single point with Bader charges (14 atoms, 120 k-points): 14 s on 16 vCPUs (AMD EPYC)."]}}